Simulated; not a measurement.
{"material": "C2/c SrGa₄O₇(100) on Fm-3m CrN(100)", "family": "junctions of semiconductors and insulators", "design": {"substrate": "CrN", "film": "SrGa4O7", "fit": 1}, "method": "One abrupt interface between two stoichiometric slabs in vacuum, at 0 K, with the film strained to the substrate. Indices are on the axes of each space group's standard setting. Each crystal was relaxed beforehand in r²SCAN+rVV10 in VASP. The learned potential PET-MAD ranked its faces and endings, and with D3 chose the arrangement, and but for magnetic metals and some other magnets set the film's thinning and inner displacements and each slab's far face, which DFT holds as they are. r²SCAN+rVV10 in our DFT code (PAW, 480 eV, dipole correction) relaxed up to 6 Å on each side of the interface, and the same atoms of each slab alone, for up to three pairs of endings. The values are those of the pair with the highest work of separation less the cost of its two cuts, which is the potential's less what the bare slabs gain in DFT. Band edges are those of the unstrained bulk crystals in HSE06, plus any spin–orbit shift from r²SCAN in VASP, lined up by the atoms' potentials in each slab's middle, and followed to the interface along any field there.", "check_against_measurements": {"summary": "The valence offsets were compared with published measurements on 103 pairs, whatever face was measured, and the conduction offsets on 40, many of them derived from measured gaps. They were 0.91 and 0.93 eV off (root mean square). Half of the valence offsets were within 0.38 eV, but 19 missed by over 1 eV, and the worst by 3.9 eV. Sorted afterwards, those with a face that is said to be made neutral by a partly filled plane, or with a warning of a field, did no better than predicting no change, and those with a gap of over 6 eV were about 1.2 eV off. The work and the dipole are unchecked. About a fifth of the library was added after this comparison: most of its magnets, ordered alloys and semimetals, every crystal of over 24 atoms, and those with Pr, Nd or a noble gas.", "properties": {"valence offset": {"bar": "missed, with a mean error in a change of 0.92 eV, against a bar of 0.35 and 1.76 for predicting no change", "least_change_taken_as_resolved": "0.95 eV"}, "conduction offset": {"bar": "missed, with a mean error in a change of 0.70 eV, against a bar of 0.35 and 1.42 for predicting no change", "least_change_taken_as_resolved": "0.95 eV"}}}, "known_limit": "Our DFT code often warns that a k-mesh, which is shifted off Γ, lacks the crystal's symmetry. For 107 bulk crystals with that warning, the HSE06 gaps were within 0.1 eV of VASP's. Its effect on the slabs is untested.", "warnings": ["Real CrN has another antiferromagnetic order than this one.", "HSE06 can miss a magnet's gap by over 1 eV. It makes those of iron(III)'s and chromium(III)'s oxides too wide, and those of manganese(II)'s compounds too narrow.", "Nothing tests how far the two crystals would react in time, or whether this interface could be grown. Other faces, endings or oxygen contents can give very different values."], "caution": "Some of these results are doubtful; see the notes after them.", "substrate": {"formula": "CrN", "space_group": "Fm-3m", "lattice_lengths_A": [4.15, 4.15, 4.15], "face": "(100)", "cells_in_the_ending": 1, "outer_planes_before_relaxing": "Cr₂N₂, Cr₂N₂ at 2.1 Å", "on_the_relaxed_bare_face": "each element's outermost atom lies at a depth of 0.0 Å for N and 0.1 Å for Cr", "space_group_note": "The group is that without the spins. The cell was relaxed in a magnetic order of lower symmetry.", "hse06_gap_eV": 1.62, "r2scan_rvv10_gap_without_spin_orbit_coupling_eV": 0.29, "spin_orbit_coupling_included": false, "bare_ionisation_energy_eV": 4.92, "bare_electron_affinity_eV": 3.3}, "film": {"formula": "SrGa4O7", "space_group": "C2/c", "lattice_lengths_A": [13.459, 9.214, 5.705], "face": "(100)", "cells_in_the_ending": 1, "outer_planes_before_relaxing": "Ga₂O₄, Ga₂O₂ at 0.8 Å, Ga₂O₂ at 2.7 Å", "on_the_relaxed_bare_face": "each element's outermost atom lies at a depth of 0.0 Å for O, 0.4 Å for Ga and 5.0 Å for Sr", "note": "The lattice lengths are the unstrained crystal's, and the bare levels the strained film's.", "hse06_gap_eV": 4.37, "r2scan_rvv10_gap_without_spin_orbit_coupling_eV": 3.16, "spin_orbit_coupling_included": true, "bare_ionisation_energy_eV": 8.51, "bare_electron_affinity_eV": 4.13}, "fit": "1 cell of SrGa₄O₇(100) on 3 of CrN(100), with [001] along [01-1], in 51.6 Å² and 204 atoms; the film is strained by +1.1% and −2.8% in the plane and +1.0% along its normal", "values": {"valence_offset_eV": -3.37, "conduction_offset_eV": -0.62, "work_of_separation_J_per_m2": 2.33, "shortest_distance_across_A": 2.0, "interface_dipole_eV": 0.21, "alignment": "staggered (type II), with the lower conduction edge in SrGa₄O₇ and the higher valence edge in CrN"}, "standard_errors": {"valence_offset_eV": 0.2, "conduction_offset_eV": 0.2, "interface_dipole_eV": 0.2}, "definitions": {"valence_offset_eV": "The film's valence edge less the substrate's.", "conduction_offset_eV": "The film's conduction edge less the substrate's.", "work_of_separation_J_per_m2": "The energy to part the interface into two relaxed slabs, with the film still strained.", "shortest_distance_across_A": "The shortest distance between an atom of the substrate and one of the film.", "interface_dipole_eV": "How far joining raises the film's levels against the substrate's, from where a common vacuum level puts them.", "standard_errors": "Rough allowances for tied endings, a field in a slab, charge in r²SCAN's bands or a semimetal's gap on the k-mesh. They aren't statistical, and leave out the method's own error."}, "search": ["the learned potential PET-MAD, with D3's dispersion, relaxed 48 placings of 3 pairs of endings, and has a work of separation of 2.43 J/m² for this one", "CrN ends, before relaxing and in one cell of its face, in Cr₂N₂, Cr₂N₂ at 2.1 Å", "SrGa₄O₇ ends, before relaxing and in one cell of its face, in Ga₂O₄, Ga₂O₂ at 0.8 Å, Ga₂O₂ at 2.7 Å", "the potential has no spin, and was given Al in place of Cr", "in the search, magnetic CrN kept its bulk's structure throughout"], "other_endings": ["in the same DFT with SrGa₄O₇ ending in Sr₂O₂, Ga₂O₄ at 1.5 Å, Ga₂O₂ at 2.3 Å, which ranks 1.07 J/m² behind: valence offset −2.22 eV, conduction offset +0.53 eV, dipole −1.13 eV and work of separation 1.24 J/m², with a bare ionisation energy of 6.01 eV for SrGa₄O₇ and O–Cr nearest across (its joined cell's furthest atom, of Sr, moved 0.87 Å)"], "bonding": "shortest distance across 2.00 Å (Ga–N, the film's atom first); contacts within 1.17 times their covalent radii and 0.7 Å of both atoms' shortest: Ga–N 7.7 per nm² at 2.00–2.07 Å, O–Cr 11.6 per nm² at 2.02–2.08 Å", "magnetism": ["bulk CrN is antiferromagnetic, with 2.8 µB on Cr, which came lowest from 3 collinear starts in VASP's r²SCAN before it was relaxed, by 23 meV for each magnetic atom; longer and non-collinear orders weren't tried, and the real crystal's may differ", "in our DFT code's spheres, which differ from VASP's, its magnetic atoms nearest the interface have 2.3 to 2.4 µB on Cr, against 2.3 µB on Cr at the bare face; inside the slab they have 2.3 to 2.4 µB on Cr", "CrN's cells are counted as magnetic ones, and its slab's moments needn't cancel", "with spins started as in the bulk, the joined cell has −0.1 µB, and its parts 0.0"], "moments_of_the_structures_atoms_bohr_magnetons": [2.42, -0.0, -2.42, 0.0, 2.35, 0.04, -2.35, -0.04, 2.37, -0.0, -2.37, 0.0, 2.36, -0.0, -2.36, 0.0, 2.36, 0.0, -2.36, -0.0, 2.36, 0.0, -2.36, -0.0, 2.37, 0.0, -2.37, 0.0, 2.33, 0.0, -2.37, -0.0, 2.36, -0.01, -2.36, -0.01, 2.34, -0.01, -2.26, 0.01, 2.31, 0.01, -2.35, 0.01, 2.42, -0.0, -2.42, 0.0, 2.35, 0.04, -2.35, -0.04, 2.37, -0.0, -2.37, 0.0, 2.36, -0.0, -2.36, 0.0, 2.36, 0.0, -2.36, -0.0, 2.36, 0.0, -2.37, -0.0, 2.37, -0.0, -2.37, -0.0, 2.37, 0.0, -2.33, -0.0, 2.35, 0.01, -2.36, 0.01, 2.27, -0.0, -2.34, 0.01, 2.35, -0.01, -2.35, -0.01, 2.42, -0.0, -2.42, 0.0, 2.35, 0.04, -2.35, -0.04, 2.37, -0.0, -2.37, 0.0, 2.36, -0.0, -2.36, 0.0, 2.36, 0.0, -2.36, -0.0, 2.36, 0.0, -2.36, -0.0, 2.37, 0.0, -2.37, -0.0, 2.36, 0.0, -2.36, -0.0, 2.36, -0.0, -2.35, 0.0, 2.35, -0.01, -2.35, 0.0, 2.35, -0.0, -2.31, 0.0, -0.0, -0.0, 0.0, 0.0, -0.0, -0.0, -0.0, -0.0, -0.0, -0.0, -0.0, -0.0, -0.0, -0.0, -0.0, -0.0, -0.0, -0.0, -0.0, -0.0, -0.0, -0.0, -0.0, -0.0, -0.0, -0.0, -0.0, -0.0, -0.0, -0.0, -0.0, -0.0, -0.0, -0.0, -0.0, -0.0, -0.0, -0.0, -0.0, -0.0, -0.0, -0.0, -0.0, -0.0, -0.0, -0.0, -0.0, -0.0, 0.0, -0.0, -0.0, 0.0, 0.0, -0.0, -0.0, -0.0, 0.0, -0.0, 0.0, -0.0, 0.0, -0.0, -0.0, 0.0, 0.0, -0.0, 0.01, -0.01, 0.0, -0.0, -0.01, 0.01], "structure": {"cell_A": [[0.0, 5.765, 0.0], [-8.956, 0.0, 0.0], [0.0, 0.0, 53.76]], "symbols": "Cr N Cr N Cr N Cr N Cr N Cr N Cr N Cr N Cr N Cr N Cr N Cr N Cr N Cr N Cr N Cr N Cr N Cr N Cr N Cr N Cr N Cr N Cr N Cr N Cr N Cr N Cr N Cr N Cr N Cr N Cr N Cr N Cr N Cr N Cr N Cr N Cr N Cr N Cr N Cr N Cr N Cr N Cr N Cr N Cr N Cr N Cr N Cr N Cr N Cr N Cr N Cr N Cr N Cr N Cr N Cr N Cr N Cr N Cr N Cr N Cr N Cr N Cr N Cr N Cr N Cr N Sr Sr O O O O Ga Ga O O Ga Ga O O O O Ga Ga O O Ga Ga O O Sr Sr O O O O Ga Ga O O Ga Ga O O O O Ga Ga O O Ga Ga O O Sr Sr O O O O Ga Ga O O Ga Ga O O O O Ga Ga O O Ga Ga O O", "substrate_atoms": 132, "positions_from_the_learned_potential_A": [[-2.99, 1.84, 6.93], [-4.48, 3.28, 6.93], [-2.99, 4.72, 6.93], [-4.48, 0.4, 6.93], [-4.48, 3.38, 9.01], [-2.99, 4.83, 9.01], [-4.48, 0.5, 9.01], [-2.99, 1.94, 9.01], [-2.99, 4.93, 11.08], [-4.48, 0.61, 11.08], [-2.99, 2.05, 11.08], [-4.48, 3.49, 11.08], [-4.48, 0.71, 13.15], [-2.99, 2.15, 13.15], [-4.48, 3.59, 13.15], [-2.99, 5.03, 13.15], [-2.99, 2.26, 15.22], [-4.48, 3.7, 15.22], [-2.99, 5.14, 15.22], [-4.48, 0.82, 15.22], [-4.48, 3.8, 17.3], [-2.99, 5.24, 17.3], [-4.48, 0.92, 17.3], [-2.99, 2.36, 17.3], [-2.99, 5.35, 19.37], [-4.48, 1.02, 19.37], [-2.99, 2.47, 19.37], [-4.48, 3.91, 19.37], [-4.48, 1.13, 21.44], [-2.99, 2.57, 21.44], [-4.48, 4.01, 21.44], [-2.99, 5.45, 21.44], [-2.99, 2.67, 23.51], [-4.48, 4.12, 23.51], [-2.99, 5.56, 23.51], [-4.48, 1.23, 23.51], [-4.48, 4.22, 25.59], [-2.99, 5.66, 25.59], [-4.48, 1.34, 25.59], [-2.99, 2.78, 25.59], [-5.97, -0.0, 27.66], [-4.48, 1.44, 27.66], [-5.97, 2.88, 27.66], [-4.48, 4.32, 27.66], [-0.0, 1.84, 6.93], [-1.49, 3.28, 6.93], [-0.0, 4.72, 6.93], [-1.49, 0.4, 6.93], [-1.49, 3.38, 9.01], [-0.0, 4.83, 9.01], [-1.49, 0.5, 9.01], [-0.0, 1.94, 9.01], [-0.0, 4.93, 11.08], [-1.49, 0.61, 11.08], [-0.0, 2.05, 11.08], [-1.49, 3.49, 11.08], [-1.49, 0.71, 13.15], [-0.0, 2.15, 13.15], [-1.49, 3.59, 13.15], [-0.0, 5.03, 13.15], [-0.0, 2.26, 15.22], [-1.49, 3.7, 15.22], [-0.0, 5.14, 15.22], [-1.49, 0.82, 15.22], [-1.49, 3.8, 17.3], [-0.0, 5.24, 17.3], [-1.49, 0.92, 17.3], [-0.0, 2.36, 17.3], [-0.0, 5.35, 19.37], [-1.49, 1.02, 19.37], [-0.0, 2.47, 19.37], [-1.49, 3.91, 19.37], [-1.49, 1.13, 21.44], [-0.0, 2.57, 21.44], [-1.49, 4.01, 21.44], [-0.0, 5.45, 21.44], [-0.0, 2.67, 23.51], [-1.49, 4.12, 23.51], [0.0, 5.56, 23.51], [-1.49, 1.23, 23.51], [-1.49, 4.22, 25.59], [0.0, 5.66, 25.59], [-1.49, 1.34, 25.59], [-0.0, 2.78, 25.59], [-2.99, -0.0, 27.66], [-1.49, 1.44, 27.66], [-2.99, 2.88, 27.66], [-1.49, 4.32, 27.66], [-5.97, 1.84, 6.93], [-7.46, 3.28, 6.93], [-5.97, 4.72, 6.93], [-7.46, 0.4, 6.93], [-7.46, 3.38, 9.01], [-5.97, 4.83, 9.01], [-7.46, 0.5, 9.01], [-5.97, 1.94, 9.01], [-5.97, 4.93, 11.08], [-7.46, 0.61, 11.08], [-5.97, 2.05, 11.08], [-7.46, 3.49, 11.08], [-7.46, 0.71, 13.15], [-5.97, 2.15, 13.15], [-7.46, 3.59, 13.15], [-5.97, 5.03, 13.15], [-5.97, 2.26, 15.22], [-7.46, 3.7, 15.22], [-5.97, 5.14, 15.22], [-7.46, 0.82, 15.22], [-7.46, 3.8, 17.3], [-5.97, 5.24, 17.3], [-7.46, 0.92, 17.3], [-5.97, 2.36, 17.3], [-5.97, 5.35, 19.37], [-7.46, 1.02, 19.37], [-5.97, 2.47, 19.37], [-7.46, 3.91, 19.37], [-7.46, 1.13, 21.44], [-5.97, 2.57, 21.44], [-7.46, 4.01, 21.44], [-5.97, 5.45, 21.44], [-5.97, 2.67, 23.51], [-7.46, 4.12, 23.51], [-5.97, 5.56, 23.51], [-7.46, 1.23, 23.51], [-7.46, 4.22, 25.59], [-5.97, 5.66, 25.59], [-7.46, 1.34, 25.59], [-5.97, 2.78, 25.59], [0.0, 0.0, 27.66], [-7.46, 1.44, 27.66], [-8.96, 2.88, 27.66], [-7.46, 4.32, 27.66], [-0.74, 0.02, 46.46], [-5.21, 2.89, 46.47], [-7.44, 1.18, 46.82], [-7.47, 4.05, 46.83], [-2.57, 4.57, 45.53], [-3.37, 1.69, 45.54], [-7.96, 2.66, 45.72], [-6.95, 5.54, 45.74], [-0.7, 2.21, 45.42], [-5.23, 5.1, 45.48], [-2.21, 2.94, 44.79], [-3.73, 0.06, 44.8], [-8.31, 5.08, 44.56], [-6.58, 2.21, 44.56], [-2.43, 3.17, 42.97], [-3.54, 0.29, 42.98], [-8.24, 4.96, 42.74], [-6.68, 2.07, 42.73], [-0.82, 5.61, 42.01], [-5.14, 2.72, 41.99], [-2.42, 4.84, 42.05], [-3.54, 1.95, 42.05], [-7.88, 3.29, 42.03], [-7.02, 0.4, 42.03], [-5.81, 4.59, 40.49], [-0.16, 1.72, 40.5], [-3.3, 4.62, 40.5], [-2.67, 1.69, 40.5], [-7.04, 3.02, 38.97], [-7.91, 0.15, 38.96], [-3.51, 1.35, 38.93], [-2.45, 4.24, 38.93], [-5.15, 0.63, 38.9], [-0.81, 3.53, 38.94], [-6.68, 1.36, 38.27], [-8.24, 4.25, 38.28], [-3.56, 3.01, 38.04], [-2.4, 0.12, 38.03], [-6.88, 1.46, 36.41], [-8.05, 4.35, 36.43], [-3.76, 3.11, 36.18], [-2.2, 0.22, 36.17], [-5.29, 3.84, 35.54], [-0.68, 0.94, 35.51], [-6.94, 3.13, 35.52], [-7.99, 0.24, 35.51], [-3.41, 1.45, 35.49], [-2.54, 4.32, 35.49], [-1.33, 2.75, 33.95], [-4.64, 5.65, 33.96], [-7.78, 2.78, 33.95], [-7.14, 5.61, 33.96], [-2.15, 1.48, 31.71], [-3.83, 4.36, 31.71], [-8.15, 5.42, 32.44], [-6.78, 2.54, 32.44], [-0.94, 4.78, 32.47], [-5.04, 1.9, 32.48], [-2.23, 5.34, 31.35], [-3.74, 2.45, 31.35], [-7.73, 1.24, 31.57], [-7.2, 4.13, 31.56], [-2.92, 5.76, 29.66], [-3.05, 2.88, 29.66], [-7.38, 1.39, 29.7], [-7.54, 4.27, 29.7], [-8.88, 2.77, 29.57], [-6.05, 5.65, 29.57], [-1.48, 1.63, 29.66], [-4.49, 4.51, 29.66], [-8.88, 0.04, 29.58], [-6.05, 2.92, 29.58]], "relaxed_positions_A": [[-2.99, 1.84, 6.93], [-4.48, 3.28, 6.93], [-2.99, 4.72, 6.93], [-4.48, 0.4, 6.93], [-4.48, 3.38, 9.01], [-2.99, 4.83, 9.01], [-4.48, 0.5, 9.01], [-2.99, 1.94, 9.01], [-2.99, 4.93, 11.08], [-4.48, 0.61, 11.08], [-2.99, 2.05, 11.08], [-4.48, 3.49, 11.08], [-4.48, 0.71, 13.15], [-2.99, 2.15, 13.15], [-4.48, 3.59, 13.15], [-2.99, 5.03, 13.15], [-2.99, 2.26, 15.22], [-4.48, 3.7, 15.22], [-2.99, 5.14, 15.22], [-4.48, 0.82, 15.22], [-4.48, 3.8, 17.3], [-2.99, 5.24, 17.3], [-4.48, 0.92, 17.3], [-2.99, 2.36, 17.3], [-2.99, 5.35, 19.37], [-4.48, 1.02, 19.37], [-2.99, 2.47, 19.37], [-4.48, 3.91, 19.37], [-4.48, 1.13, 21.44], [-2.99, 2.57, 21.44], [-4.48, 4.01, 21.44], [-2.99, 5.45, 21.44], [-2.99, 2.67, 23.51], [-4.48, 4.11, 23.52], [-2.98, 5.55, 23.51], [-4.48, 1.23, 23.47], [-4.48, 4.22, 25.57], [-2.99, 5.65, 25.59], [-4.47, 1.33, 25.57], [-2.98, 2.77, 25.59], [-5.95, 0.05, 27.58], [-4.47, 1.43, 27.54], [-5.94, 2.84, 27.65], [-4.47, 4.33, 27.73], [0.0, 1.84, 6.93], [-1.49, 3.28, 6.93], [0.0, 4.72, 6.93], [-1.49, 0.4, 6.93], [-1.49, 3.38, 9.01], [0.0, 4.83, 9.01], [-1.49, 0.5, 9.01], [0.0, 1.94, 9.01], [0.0, 4.93, 11.08], [-1.49, 0.61, 11.08], [0.0, 2.05, 11.08], [-1.49, 3.49, 11.08], [-1.49, 0.71, 13.15], [0.0, 2.15, 13.15], [-1.49, 3.59, 13.15], [0.0, 5.03, 13.15], [0.0, 2.26, 15.22], [-1.49, 3.7, 15.22], [0.0, 5.14, 15.22], [-1.49, 0.82, 15.22], [-1.49, 3.8, 17.3], [0.0, 5.24, 17.3], [-1.49, 0.92, 17.3], [0.0, 2.36, 17.3], [0.0, 5.35, 19.37], [-1.49, 1.02, 19.37], [0.0, 2.47, 19.37], [-1.49, 3.91, 19.37], [-1.49, 1.13, 21.44], [0.0, 2.57, 21.44], [-1.49, 4.01, 21.44], [0.0, 5.45, 21.44], [0.0, 2.68, 23.5], [-1.49, 4.11, 23.47], [-0.0, 5.55, 23.51], [-1.49, 1.23, 23.52], [-1.5, 4.22, 25.57], [0.0, 5.66, 25.58], [-1.49, 1.34, 25.57], [-0.0, 2.76, 25.57], [-2.94, 0.01, 27.63], [-1.5, 1.45, 27.73], [-3.03, 2.89, 27.63], [-1.5, 4.32, 27.54], [-5.97, 1.84, 6.93], [-7.46, 3.28, 6.93], [-5.97, 4.72, 6.93], [-7.46, 0.4, 6.93], [-7.46, 3.38, 9.01], [-5.97, 4.83, 9.01], [-7.46, 0.5, 9.01], [-5.97, 1.94, 9.01], [-5.97, 4.93, 11.08], [-7.46, 0.61, 11.08], [-5.97, 2.05, 11.08], [-7.46, 3.49, 11.08], [-7.46, 0.71, 13.15], [-5.97, 2.15, 13.15], [-7.46, 3.59, 13.15], [-5.97, 5.03, 13.15], [-5.97, 2.26, 15.22], [-7.46, 3.7, 15.22], [-5.97, 5.14, 15.22], [-7.46, 0.82, 15.22], [-7.46, 3.8, 17.3], [-5.97, 5.24, 17.3], [-7.46, 0.92, 17.3], [-5.97, 2.36, 17.3], [-5.97, 5.35, 19.37], [-7.46, 1.02, 19.37], [-5.97, 2.47, 19.37], [-7.46, 3.91, 19.37], [-7.46, 1.13, 21.44], [-5.97, 2.57, 21.44], [-7.46, 4.01, 21.44], [-5.97, 5.45, 21.44], [-5.97, 2.66, 23.51], [-7.46, 4.11, 23.51], [-5.97, 5.56, 23.5], [-7.46, 1.23, 23.51], [-7.46, 4.22, 25.58], [-5.97, 5.64, 25.57], [-7.46, 1.33, 25.58], [-5.97, 2.78, 25.58], [-0.03, -0.04, 27.65], [-7.45, 1.43, 27.67], [-8.98, 2.93, 27.58], [-7.48, 4.31, 27.67], [-0.73, 0.04, 46.5], [-5.21, 2.91, 46.51], [-7.44, 1.2, 46.85], [-7.47, 4.07, 46.86], [-2.57, 4.59, 45.56], [-3.37, 1.71, 45.57], [-7.95, 2.68, 45.75], [-6.94, 5.56, 45.77], [-0.7, 2.23, 45.45], [-5.23, 5.12, 45.51], [-2.21, 2.96, 44.82], [-3.73, 0.08, 44.83], [-8.31, 5.1, 44.6], [-6.58, 2.23, 44.59], [-2.42, 3.19, 43.0], [-3.54, 0.31, 43.01], [-8.23, 4.98, 42.77], [-6.67, 2.09, 42.77], [-0.82, 5.63, 42.04], [-5.14, 2.74, 42.02], [-2.42, 4.86, 42.08], [-3.54, 1.97, 42.08], [-7.88, 3.32, 42.06], [-7.01, 0.42, 42.06], [-5.8, 4.61, 40.52], [-0.16, 1.74, 40.54], [-3.3, 4.64, 40.53], [-2.66, 1.71, 40.53], [-7.04, 3.04, 39.0], [-7.9, 0.17, 39.0], [-3.51, 1.37, 38.96], [-2.45, 4.26, 38.97], [-5.15, 0.65, 38.94], [-0.81, 3.55, 38.97], [-6.68, 1.38, 38.3], [-8.24, 4.27, 38.31], [-3.56, 3.03, 38.07], [-2.39, 0.14, 38.06], [-6.88, 1.48, 36.45], [-8.04, 4.37, 36.46], [-3.76, 3.13, 36.21], [-2.2, 0.24, 36.2], [-5.29, 3.86, 35.57], [-0.68, 0.96, 35.54], [-6.94, 3.15, 35.55], [-7.99, 0.26, 35.55], [-3.4, 1.47, 35.52], [-2.54, 4.34, 35.52], [-1.33, 2.77, 33.98], [-4.64, 5.67, 33.99], [-7.78, 2.8, 33.98], [-7.14, 5.63, 33.99], [-2.17, 1.53, 31.78], [-3.8, 4.41, 31.77], [-8.14, 5.45, 32.47], [-6.79, 2.57, 32.47], [-0.93, 4.83, 32.56], [-5.04, 1.95, 32.56], [-2.2, 5.39, 31.4], [-3.77, 2.5, 31.4], [-7.74, 1.27, 31.62], [-7.19, 4.15, 31.6], [-2.88, 5.79, 29.71], [-3.09, 2.91, 29.71], [-7.41, 1.37, 29.74], [-7.52, 4.26, 29.73], [-8.88, 2.78, 29.62], [-6.04, 5.66, 29.62], [-1.51, 1.71, 29.71], [-4.46, 4.59, 29.71], [-8.87, -0.0, 29.66], [-6.06, 2.88, 29.66]], "largest_force_eV_per_A": 0.07}, "notes_on_the_results": {"warnings": ["The slab of SrGa₄O₇ carries a field, by which its levels are put 0.43 eV lower at the interface than in its middle. The values are less sure for that.", "In r²SCAN's narrower gaps the two crystals' bands overlap, so charge that passes between them may make the offsets too small.", "The joined cell has rearranged, moving an atom of O in SrGa₄O₇ by 1.3 Å, and another search could end elsewhere."]}, "run_times": ["structure search with the learned potential PET-MAD and D3 (204 atoms): 800 s on 16 vCPUs (AMD EPYC).", "r²SCAN+rVV10 potentials and edges of a bulk crystal in our DFT code, 2 runs (4 to 24 atoms): 5 to 7 s each on 16 vCPUs (AMD EPYC).", "HSE06 band edges of a bulk crystal in our DFT code (4 atoms): 26 s on 16 vCPUs (Intel Xeon).", "HSE06 band edges of a bulk crystal in our DFT code (24 atoms): 18 s on 60 vCPUs (AMD EPYC).", "r²SCAN+rVV10 relaxation of a slab in our DFT code, 5 runs (72 to 204 atoms): 51 to 4,388 s each on 16 vCPUs (AMD EPYC, Intel Xeon).", "r²SCAN+rVV10 single point of a slab in our DFT code, 2 runs (204 atoms): 623 to 661 s each on 60 vCPUs (AMD EPYC, Intel Xeon).", "r²SCAN+rVV10 single point of a slab in our DFT code, 3 runs (72 to 132 atoms): 45 to 125 s each on 16 vCPUs (AMD EPYC).", "r²SCAN+rVV10 relaxation of a slab in our DFT code (204 atoms): 1,144 s on 60 vCPUs (Intel Xeon)."]}